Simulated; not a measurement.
{"material": "F-43m ScNiSb(100) on P4/nmm SnO(001)", "family": "junctions of semiconductors and insulators", "design": {"substrate": "SnO", "film": "ScNiSb", "fit": 1}, "method": "One abrupt interface between two stoichiometric slabs in vacuum, at 0 K, with the film strained to the substrate. Indices are on the axes of each space group's standard setting. Each crystal was relaxed beforehand in r²SCAN+rVV10 in VASP. The learned potential PET-MAD ranked its faces and endings, and with D3 chose the arrangement, and but for magnetic metals and some other magnets set the film's thinning and inner displacements and each slab's far face, which DFT holds as they are. r²SCAN+rVV10 in our DFT code (PAW, 480 eV, dipole correction) relaxed up to 6 Å on each side of the interface, and the same atoms of each slab alone, for up to three pairs of endings. The values are those of the pair with the highest work of separation less the cost of its two cuts, which is the potential's less what the bare slabs gain in DFT. Band edges are those of the unstrained bulk crystals in HSE06, plus any spin–orbit shift from r²SCAN in VASP, lined up by the atoms' potentials in each slab's middle, and followed to the interface along any field there.", "check_against_measurements": {"summary": "The valence offsets were compared with published measurements on 103 pairs, whatever face was measured, and the conduction offsets on 40, many of them derived from measured gaps. They were 0.91 and 0.93 eV off (root mean square). Half of the valence offsets were within 0.38 eV, but 19 missed by over 1 eV, and the worst by 3.9 eV. Sorted afterwards, those with a face that is said to be made neutral by a partly filled plane, or with a warning of a field, did no better than predicting no change, and those with a gap of over 6 eV were about 1.2 eV off. The work and the dipole are unchecked. About a fifth of the library was added after this comparison: most of its magnets, ordered alloys and semimetals, every crystal of over 24 atoms, and those with Pr, Nd or a noble gas.", "properties": {"valence offset": {"bar": "missed, with a mean error in a change of 0.92 eV, against a bar of 0.35 and 1.76 for predicting no change", "least_change_taken_as_resolved": "0.95 eV"}, "conduction offset": {"bar": "missed, with a mean error in a change of 0.70 eV, against a bar of 0.35 and 1.42 for predicting no change", "least_change_taken_as_resolved": "0.95 eV"}}}, "known_limit": "Our DFT code often warns that a k-mesh, which is shifted off Γ, lacks the crystal's symmetry. For 107 bulk crystals with that warning, the HSE06 gaps were within 0.1 eV of VASP's. Its effect on the slabs is untested.", "warnings": ["Nothing tests how far the two crystals would react in time, or whether this interface could be grown. Other faces, endings or oxygen contents can give very different values."], "caution": "Some of these results are doubtful; see the notes after them.", "substrate": {"formula": "SnO", "space_group": "P4/nmm", "lattice_lengths_A": [3.797, 3.797, 4.771], "face": "(001)", "cells_in_the_ending": 1, "outer_planes_before_relaxing": "Sn, O₂ at 1.2 Å, Sn at 2.3 Å", "on_the_relaxed_bare_face": "each element's outermost atom lies at a depth of 0.0 Å for Sn and 1.2 Å for O", "hse06_gap_eV": 0.24, "r2scan_rvv10_gap_without_spin_orbit_coupling_eV": -0.01, "spin_orbit_coupling_included": true, "bare_ionisation_energy_eV": 4.37, "bare_electron_affinity_eV": 4.13}, "film": {"formula": "ScNiSb", "space_group": "F-43m", "lattice_lengths_A": [6.066, 6.066, 6.066], "face": "(100)", "cells_in_the_ending": 2, "outer_planes_before_relaxing": "Ni, Sc₂Sb₂ at 1.5 Å", "on_the_relaxed_bare_face": "each element's outermost atom lies at a depth of 0.0 Å for Ni, 1.1 Å for Sb and 1.2 Å for Sc", "note": "The lattice lengths are the unstrained crystal's, and the bare levels the strained film's.", "hse06_gap_eV": 0.36, "r2scan_rvv10_gap_without_spin_orbit_coupling_eV": 0.35, "spin_orbit_coupling_included": true, "bare_ionisation_energy_eV": 3.81, "bare_electron_affinity_eV": 3.45}, "fit": "4 cells of ScNiSb(100) on 5 of SnO(001), with [01-1] along [120], in 72.1 Å² and 196 atoms; the film is strained by −1.0% and −1.0% in the plane and +0.7% along its normal", "values": {"valence_offset_eV": 0.44, "conduction_offset_eV": 0.56, "work_of_separation_J_per_m2": 0.98, "shortest_distance_across_A": 2.52, "interface_dipole_eV": -0.11, "alignment": "a broken gap (type III), with the lower conduction edge in SnO and the higher valence edge in ScNiSb"}, "standard_errors": {"valence_offset_eV": 0.2, "conduction_offset_eV": 0.2, "interface_dipole_eV": 0.2}, "definitions": {"valence_offset_eV": "The film's valence edge less the substrate's.", "conduction_offset_eV": "The film's conduction edge less the substrate's.", "work_of_separation_J_per_m2": "The energy to part the interface into two relaxed slabs, with the film still strained.", "shortest_distance_across_A": "The shortest distance between an atom of the substrate and one of the film.", "interface_dipole_eV": "How far joining raises the film's levels against the substrate's, from where a common vacuum level puts them.", "standard_errors": "Rough allowances for tied endings, a field in a slab, charge in r²SCAN's bands or a semimetal's gap on the k-mesh. They aren't statistical, and leave out the method's own error."}, "search": ["the learned potential PET-MAD, with D3's dispersion, relaxed 32 placings, and has a work of separation of 1.04 J/m² for this one", "SnO ends, before relaxing and in one cell of its face, in Sn, O₂ at 1.2 Å, Sn at 2.3 Å", "ScNiSb(100) is made neutral by a partly filled outer plane, and ends, before relaxing and in 2 cells of its face, in Ni, Sc₂Sb₂ at 1.5 Å"], "other_endings": [], "bonding": "shortest distance across 2.52 Å (Ni–Sn, the film's atom first); contacts within 1.17 times their covalent radii and 0.7 Å of both atoms' shortest: Ni–Sn 5.5 per nm² at 2.52–2.54 Å", "structure": {"cell_A": [[3.797, 7.594, 0.0], [-7.594, 3.797, 0.0], [0.0, 0.0, 61.44]], "symbols": "Sn O O Sn Sn O O Sn Sn O O Sn Sn O O Sn Sn O O Sn Sn O O Sn Sn O O Sn Sn O O Sn Sn O O Sn Sn O O Sn Sn O O Sn Sn O O Sn Sn O O Sn Sn O O Sn Sn O O Sn Sn O O Sn Sn O O Sn Sn O O Sn Sn O O Sn Sn O O Sn Sn O O Sn Sn O O Sn Sn O O Sn Sn O O Sn Sn O O Sn Ni Sc Sb Sc Sb Ni Ni Sc Sb Sc Sb Ni Ni Sc Sb Sc Sb Ni Ni Sc Sb Sc Sb Ni Ni Sc Sb Sc Sb Ni Ni Sc Sb Sc Sb Ni Ni Sc Sb Sc Sb Ni Ni Sc Sb Sc Sb Ni Ni Sc Sb Sc Sb Ni Ni Sc Sb Sc Sb Ni Ni Sc Sb Sc Sb Ni Ni Sc Sb Sc Sb Ni Ni Sc Sb Sc Sb Ni Ni Sc Sb Sc Sb Ni Ni Sc Sb Sc Sb Ni Ni Sc Sb Sc Sb Ni", "substrate_atoms": 100, "positions_from_the_learned_potential_A": [[-3.8, 5.7, 6.93], [-3.8, 3.8, 8.09], [-1.9, 5.7, 8.1], [-1.9, 3.8, 9.25], [-3.8, 5.7, 11.84], [-3.8, 3.8, 12.99], [-1.9, 5.7, 12.99], [-1.9, 3.8, 14.14], [-3.8, 5.7, 16.61], [-3.8, 3.8, 17.76], [-1.9, 5.7, 17.76], [-1.9, 3.8, 18.91], [-3.8, 5.7, 21.38], [-3.8, 3.8, 22.53], [-1.9, 5.7, 22.53], [-1.9, 3.8, 23.68], [-3.64, 5.79, 26.35], [-3.7, 3.91, 27.45], [-1.8, 5.76, 27.65], [-1.9, 3.79, 28.73], [-3.8, 9.5, 6.93], [-3.8, 7.6, 8.09], [-1.9, 9.5, 8.1], [-1.9, 7.6, 9.25], [-3.8, 9.49, 11.84], [-3.8, 7.59, 12.99], [-1.9, 9.49, 12.99], [-1.9, 7.59, 14.14], [-3.8, 9.49, 16.61], [-3.8, 7.59, 17.76], [-1.9, 9.49, 17.76], [-1.9, 7.59, 18.91], [-3.8, 9.49, 21.38], [-3.8, 7.59, 22.53], [-1.9, 9.49, 22.53], [-1.9, 7.59, 23.68], [-3.79, 9.49, 26.58], [-3.72, 7.61, 27.78], [-1.81, 9.62, 27.66], [-1.72, 7.65, 28.7], [-0.0, 1.9, 6.93], [-0.01, 0.0, 8.09], [-5.7, 5.7, 8.1], [-5.7, 3.8, 9.25], [-0.0, 1.9, 11.84], [0.0, 0.0, 12.99], [-5.7, 5.7, 12.99], [-5.7, 3.8, 14.14], [-0.0, 1.9, 16.61], [0.0, 0.0, 17.76], [-5.7, 5.7, 17.76], [-5.7, 3.8, 18.91], [-0.0, 1.9, 21.38], [0.0, 0.0, 22.53], [-5.7, 5.7, 22.53], [-5.7, 3.8, 23.68], [-0.15, 1.8, 26.35], [3.73, 7.57, 27.77], [-5.69, 5.69, 27.19], [-5.56, 4.01, 28.6], [-0.0, 5.7, 6.93], [-0.01, 3.8, 8.09], [1.89, 5.7, 8.1], [1.89, 3.8, 9.25], [-0.0, 5.7, 11.84], [-0.0, 3.8, 12.99], [1.9, 5.7, 12.99], [1.9, 3.8, 14.14], [-0.0, 5.7, 16.61], [-0.0, 3.8, 17.76], [1.9, 5.7, 17.76], [1.9, 3.8, 18.91], [-0.0, 5.7, 21.38], [-0.0, 3.8, 22.53], [1.9, 5.7, 22.53], [1.9, 3.8, 23.68], [-0.02, 5.63, 26.34], [-0.09, 3.68, 27.46], [1.82, 5.55, 27.67], [1.78, 3.57, 28.6], [-3.8, 1.9, 6.93], [-0.01, 7.6, 8.09], [-1.9, 1.9, 8.1], [1.89, 7.6, 9.25], [-0.0, 9.49, 11.84], [-0.0, 7.59, 12.99], [-1.9, 1.9, 12.99], [1.9, 7.59, 14.14], [-0.0, 9.49, 16.61], [-0.0, 7.59, 17.76], [-1.9, 1.9, 17.76], [1.9, 7.59, 18.91], [-0.0, 9.49, 21.38], [-0.0, 7.59, 22.53], [-1.9, 1.9, 22.53], [1.9, 7.59, 23.68], [-3.77, 1.95, 26.34], [0.01, 7.59, 27.33], [-2.0, 1.83, 27.66], [1.73, 7.53, 28.7], [-3.78, 9.5, 54.51], [-6.62, 3.81, 53.22], [1.86, 6.68, 53.35], [-2.82, 1.9, 53.23], [0.08, 2.82, 53.35], [-0.93, 0.95, 51.73], [0.97, 4.75, 51.73], [0.02, 2.85, 50.25], [-2.83, 1.9, 50.22], [1.92, 6.65, 50.25], [-0.93, 5.7, 50.22], [-3.78, 9.49, 48.73], [0.02, 7.59, 48.73], [-0.93, 5.7, 47.2], [1.92, 6.64, 47.2], [-2.83, 1.9, 47.2], [0.02, 2.85, 47.2], [-0.93, 0.95, 45.68], [0.97, 4.75, 45.68], [-1.88, 8.54, 44.15], [-2.83, 1.9, 44.15], [1.92, 6.64, 44.15], [-6.63, 3.8, 44.15], [-3.78, 9.49, 42.62], [0.02, 7.59, 42.62], [-6.63, 3.8, 41.09], [1.92, 6.64, 41.09], [-2.83, 1.9, 41.09], [-1.88, 8.54, 41.09], [-0.93, 0.95, 39.56], [0.97, 4.75, 39.56], [-1.88, 8.54, 38.04], [-2.83, 1.9, 38.04], [1.92, 6.64, 38.04], [-0.93, 5.7, 38.04], [-3.78, 9.49, 36.51], [0.02, 7.59, 36.51], [-0.92, 5.69, 35.0], [1.92, 6.64, 35.0], [-4.72, 7.59, 35.01], [-1.89, 8.55, 35.0], [-0.94, 0.96, 33.51], [0.99, 4.72, 33.5], [-1.95, 8.57, 31.95], [-2.87, 1.89, 31.97], [1.98, 6.62, 31.95], [-0.9, 5.7, 31.97], [0.01, 7.59, 30.57], [-1.88, 3.8, 54.51], [-0.92, 5.71, 53.22], [-3.83, 4.78, 53.35], [-4.72, 7.59, 53.23], [-1.81, 8.52, 53.35], [-2.83, 6.65, 51.73], [-4.72, 2.85, 51.73], [-1.88, 8.55, 50.25], [-4.73, 7.59, 50.22], [-3.78, 4.75, 50.25], [-6.62, 3.8, 50.22], [-1.88, 3.8, 48.73], [-5.68, 5.7, 48.73], [-6.63, 3.8, 47.2], [-3.78, 4.75, 47.2], [-4.73, 7.59, 47.2], [-1.88, 8.54, 47.2], [-2.83, 6.64, 45.68], [-4.73, 2.85, 45.68], [0.02, 2.85, 44.15], [-4.73, 7.59, 44.15], [-3.78, 4.75, 44.15], [-0.93, 5.7, 44.15], [-1.88, 3.8, 42.62], [-5.68, 5.7, 42.62], [-0.93, 5.7, 41.09], [-3.78, 4.75, 41.09], [-4.73, 7.59, 41.09], [0.02, 2.85, 41.09], [-2.83, 6.64, 39.56], [-4.73, 2.85, 39.56], [0.02, 2.85, 38.04], [-4.73, 7.59, 38.04], [-3.78, 4.75, 38.04], [-6.63, 3.8, 38.04], [-1.88, 3.8, 36.51], [-5.68, 5.7, 36.51], [-6.64, 3.8, 35.01], [-3.78, 4.74, 34.99], [-2.84, 1.9, 35.0], [0.01, 2.85, 34.99], [-2.82, 6.63, 33.51], [-4.76, 2.86, 33.5], [-0.09, 2.91, 31.92], [-4.7, 7.55, 31.95], [-3.68, 4.68, 31.91], [-6.67, 3.84, 31.96], [-5.69, 5.69, 30.48]], "relaxed_positions_A": [[-3.8, 5.7, 6.93], [-3.8, 3.8, 8.09], [-1.9, 5.7, 8.1], [-1.9, 3.8, 9.25], [-3.8, 5.7, 11.84], [-3.8, 3.8, 12.99], [-1.9, 5.7, 12.99], [-1.9, 3.8, 14.14], [-3.8, 5.7, 16.61], [-3.8, 3.8, 17.76], [-1.9, 5.7, 17.76], [-1.9, 3.8, 18.91], [-3.8, 5.7, 21.38], [-3.8, 3.8, 22.53], [-1.9, 5.7, 22.53], [-1.9, 3.8, 23.68], [-3.65, 5.8, 26.28], [-3.68, 3.89, 27.33], [-1.81, 5.77, 27.55], [-1.9, 3.8, 28.65], [-3.8, 9.5, 6.93], [-3.8, 7.6, 8.09], [-1.9, 9.5, 8.1], [-1.9, 7.6, 9.25], [-3.8, 9.49, 11.84], [-3.8, 7.59, 12.99], [-1.9, 9.49, 12.99], [-1.9, 7.59, 14.14], [-3.8, 9.49, 16.61], [-3.8, 7.59, 17.76], [-1.9, 9.49, 17.76], [-1.9, 7.59, 18.91], [-3.8, 9.49, 21.38], [-3.8, 7.59, 22.53], [-1.9, 9.49, 22.53], [-1.9, 7.59, 23.68], [-3.79, 9.49, 26.52], [-3.72, 7.62, 27.69], [-1.8, 9.64, 27.58], [-1.73, 7.64, 28.65], [-0.0, 1.9, 6.93], [-0.01, 0.0, 8.09], [-5.7, 5.7, 8.1], [-5.7, 3.8, 9.25], [0.0, 1.9, 11.84], [0.0, 0.0, 12.99], [-5.7, 5.7, 12.99], [-5.7, 3.8, 14.14], [0.0, 1.9, 16.61], [0.0, 0.0, 17.76], [-5.7, 5.7, 17.76], [-5.7, 3.8, 18.91], [0.0, 1.9, 21.38], [0.0, 0.0, 22.53], [-5.7, 5.7, 22.53], [-5.7, 3.8, 23.68], [-0.14, 1.8, 26.28], [3.73, 7.56, 27.68], [-5.69, 5.69, 27.14], [-5.54, 4.01, 28.55], [-0.0, 5.7, 6.93], [-0.01, 3.8, 8.09], [1.89, 5.7, 8.1], [1.89, 3.8, 9.25], [0.0, 5.7, 11.84], [0.0, 3.8, 12.99], [1.9, 5.7, 12.99], [1.9, 3.8, 14.14], [0.0, 5.7, 16.61], [0.0, 3.8, 17.76], [1.9, 5.7, 17.76], [1.9, 3.8, 18.91], [0.0, 5.7, 21.38], [0.0, 3.8, 22.53], [1.9, 5.7, 22.53], [1.9, 3.8, 23.68], [-0.02, 5.64, 26.27], [-0.11, 3.7, 27.33], [1.81, 5.55, 27.58], [1.76, 3.58, 28.55], [-3.8, 1.9, 6.93], [-0.01, 7.6, 8.09], [-1.9, 1.9, 8.1], [1.89, 7.6, 9.25], [0.0, 9.49, 11.84], [0.0, 7.59, 12.99], [-1.9, 1.9, 12.99], [1.9, 7.59, 14.14], [0.0, 9.49, 16.61], [0.0, 7.59, 17.76], [-1.9, 1.9, 17.76], [1.9, 7.59, 18.91], [0.0, 9.49, 21.38], [0.0, 7.59, 22.53], [-1.9, 1.9, 22.53], [1.9, 7.59, 23.68], [-3.77, 1.95, 26.27], [0.0, 7.59, 27.29], [-1.98, 1.82, 27.55], [1.74, 7.54, 28.65], [-3.78, 9.49, 54.46], [-6.62, 3.8, 53.18], [1.86, 6.68, 53.31], [-2.83, 1.89, 53.19], [0.08, 2.82, 53.31], [-0.93, 0.95, 51.69], [0.97, 4.75, 51.69], [0.02, 2.85, 50.21], [-2.83, 1.89, 50.18], [1.92, 6.64, 50.21], [-0.93, 5.7, 50.18], [-3.78, 9.49, 48.69], [0.01, 7.59, 48.69], [-0.94, 5.69, 47.16], [1.91, 6.64, 47.16], [-2.84, 1.89, 47.16], [0.01, 2.84, 47.16], [-0.94, 0.95, 45.63], [0.96, 4.74, 45.63], [-1.89, 8.54, 44.1], [-2.84, 1.89, 44.1], [1.91, 6.64, 44.1], [-6.63, 3.79, 44.1], [-3.78, 9.49, 42.58], [0.01, 7.59, 42.58], [-6.63, 3.79, 41.05], [1.91, 6.64, 41.05], [-2.84, 1.89, 41.05], [-1.89, 8.54, 41.05], [-0.94, 0.95, 39.52], [0.96, 4.74, 39.52], [-1.89, 8.54, 37.99], [-2.84, 1.89, 37.99], [1.91, 6.64, 37.99], [-0.94, 5.69, 37.99], [-3.78, 9.49, 36.47], [0.01, 7.59, 36.47], [-0.92, 5.7, 34.95], [1.92, 6.63, 34.95], [-4.73, 7.58, 34.95], [-1.89, 8.55, 34.95], [-0.95, 0.95, 33.44], [0.99, 4.73, 33.42], [-1.94, 8.57, 31.9], [-2.87, 1.9, 31.91], [1.97, 6.61, 31.9], [-0.91, 5.69, 31.9], [0.01, 7.59, 30.51], [-1.88, 3.8, 54.46], [-0.93, 5.7, 53.18], [-3.84, 4.78, 53.31], [-4.73, 7.59, 53.19], [-1.82, 8.51, 53.31], [-2.83, 6.64, 51.69], [-4.73, 2.85, 51.69], [-1.88, 8.54, 50.21], [-4.73, 7.59, 50.18], [-3.78, 4.74, 50.21], [-6.63, 3.8, 50.18], [-1.89, 3.79, 48.69], [-5.68, 5.69, 48.69], [-6.63, 3.79, 47.16], [-3.78, 4.74, 47.16], [-4.73, 7.59, 47.16], [-1.89, 8.54, 47.16], [-2.84, 6.64, 45.63], [-4.73, 2.84, 45.63], [0.01, 2.84, 44.1], [-4.73, 7.59, 44.1], [-3.78, 4.74, 44.1], [-0.94, 5.69, 44.1], [-1.89, 3.79, 42.58], [-5.68, 5.69, 42.58], [-0.94, 5.69, 41.05], [-3.78, 4.74, 41.05], [-4.73, 7.59, 41.05], [0.01, 2.84, 41.05], [-2.84, 6.64, 39.52], [-4.73, 2.84, 39.52], [0.01, 2.84, 37.99], [-4.73, 7.59, 37.99], [-3.78, 4.74, 37.99], [-6.63, 3.79, 37.99], [-1.89, 3.79, 36.47], [-5.68, 5.69, 36.47], [-6.64, 3.81, 34.95], [-3.78, 4.74, 34.94], [-2.85, 1.89, 34.95], [0.01, 2.85, 34.94], [-2.82, 6.63, 33.43], [-4.76, 2.86, 33.42], [-0.08, 2.89, 31.87], [-4.69, 7.56, 31.89], [-3.69, 4.7, 31.86], [-6.68, 3.83, 31.89], [-5.69, 5.69, 30.41]], "largest_force_eV_per_A": 0.042}, "notes_on_the_results": {"warnings": ["r²SCAN all but closes SnO's gap, so its edges are less sure.", "ScNiSb's bare levels, and so the dipole, are those of its partly filled plane, and may be far from a real surface's. So may the line-up, where the crystals hardly bond.", "In r²SCAN's narrower gaps the two crystals' bands overlap, so charge that passes between them may make the offsets too small."]}, "run_times": ["structure search with the learned potential PET-MAD and D3 (196 atoms): 576 s on 16 vCPUs (AMD EPYC).", "r²SCAN+rVV10 potentials and edges of a bulk crystal in our DFT code, 2 runs (3 to 4 atoms): 5 to 7 s each on 16 vCPUs (AMD EPYC, Intel Xeon).", "HSE06 band edges of a bulk crystal in our DFT code, 2 runs (3 to 4 atoms): 8 to 17 s each on 16 vCPUs (AMD EPYC).", "r²SCAN+rVV10 relaxation of a slab in our DFT code, 3 runs (96 to 196 atoms): 111 to 1,047 s each on 16 vCPUs (AMD EPYC).", "r²SCAN+rVV10 single point of a slab in our DFT code (196 atoms): 464 s on 60 vCPUs (Intel Xeon).", "r²SCAN+rVV10 single point of a slab in our DFT code, 2 runs (96 to 100 atoms): 135 to 242 s each on 16 vCPUs (AMD EPYC)."]}